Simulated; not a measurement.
{"formula": "SrPmAl3O7", "space_group": "Cmm2", "property": "band gap", "method": {"name": "HSE06, without phonons or spin–orbit coupling", "program": "our DFT code", "known_error": "In our tests on crystals other than halides to which it gave 4 to 6 eV, HSE06 missed 14 measured band gaps by 0.4 eV on average, nearly always too narrow, and 28 edges of absorption by as much, either way."}, "notes": ["Real 4f levels can lie within the gap, and absorb light below it.", "Coordinates of k are in the reciprocal axes of the conventional cell.", "The remaining notes are on the crystal's structure and ground state.", "Pm is calculated as trivalent, with its 4f electrons held in the core, so their moment and levels are left out. Its PAW file is pslibrary's, regenerated with an added f projector that was set by agreement with VASP."], "values": {"band_gap_eV": 5.97, "gap_type": "indirect", "valence_top_at": "zone-boundary point k = (0, 1, 0.5)", "conduction_bottom_at": "Γ", "least_direct_gap_eV": 6.21, "least_direct_gap_at": "Γ"}, "structure": {"cell": {"a": 11.063, "b": 11.105, "c": 5.171}, "sites": [["Sr", "4e", 0, 0.1608, 0], ["Pm", "4d", 0.3386, 0, 0.0217], ["Al", "4c", 0.25, 0.25, 0.506], ["Al", "4d", 0.1461, 0, 0.4703], ["Al", "4e", 0, 0.3586, 0.549], ["O", "2a", 0, 0, 0.3504], ["O", "2b", 0, 0.5, 0.702], ["O", "4d", 0.1544, 0, 0.8033], ["O", "4e", 0, 0.3702, 0.2136], ["O", "8f", 0.1262, 0.2919, 0.6972], ["O", "8f", 0.2167, 0.1231, 0.3115]], "relaxed_in": "r²SCAN", "starting_structure": "a guess, made by putting other elements into another crystal's structure, and relaxing or resizing it with learned potentials"}, "ground_state": {"method": "r²SCAN", "program": "our DFT code", "energy_above_hull_meV_per_atom": 7, "band_gap_eV": 4.97, "magnetic_order_without_4f_moments": "none"}, "run_times": {"this_property": ["Our DFT code, HSE06 single point with band energies (24 atoms, 16 k-points, bands at 1 k-point): 71 s on 16 vCPUs (Intel Xeon)."]}}